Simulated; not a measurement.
{"formula": "PtGeTe", "space_group": "Pbca", "property": "Bader charges", "method": {"name": "r²SCAN, with Bader's analysis of the density", "program": "our DFT code", "known_error": "In our tests on over 100 crystals, our DFT code's and VASP's mean charges of an element differed by 0.01 e in the median, and by about 0.3 e at most, in perchlorates, where our DFT code's match a calculation with all the electrons."}, "notes": ["A Bader charge is not an oxidation state: in a salt it's usually smaller, and in an alloy it also counts how the atoms share the space.", "Our own script averages the atoms' charges, and gives any maximum of the density on a bond between two like atoms of a non-metal or metalloid to those atoms.", "The values leave out spin–orbit coupling."], "caution": "The crystal's structure or ground state is in some doubt; see the notes after the results.", "structure": {"cell": {"a": 6.292, "b": 6.395, "c": 12.688}, "sites": [["Pt", "8c", 0.0161, 0.182, 0.1189], ["Ge", "8c", 0.1322, 0.6739, 0.5625], ["Te", "8c", 0.1188, 0.0729, 0.3238]], "relaxed_in": "r²SCAN", "starting_structure": "a guess, made by putting other elements into another crystal's structure, and relaxing or resizing it with learned potentials"}, "values": {"mean_charges_e": {"Pt": -0.68, "Ge": 0.64, "Te": 0.04}, "mean_basin_volumes_Å3": {"Pt": 21.8, "Ge": 16.2, "Te": 25.8}}, "ground_state": {"method": "r²SCAN", "program": "our DFT code", "energy_above_hull_meV_per_atom": 0, "magnetic_order": "none"}, "notes_on_the_results": {"notes": ["The remaining notes are on the crystal's structure and ground state.", "Only estimates put some other structures of this formula higher, so one may still be lower. They rest on stored DFT results in our DFT code's r²SCAN+rVV10, shifted by a fit to the scale of our DFT code's r²SCAN. Only the shift depends on structures that a learned potential relaxed.", "The ground state's band edges weren't searched for again with spin–orbit coupling, so its gap with that may be too wide.", "Without spin–orbit coupling, a narrow gap in r²SCAN of a compound of Sb, Te, Hg or Tl can be too wide as well as too narrow."]}, "run_times": {"this_property": ["Our DFT code, r²SCAN single point with Bader charges (24 atoms, 72 k-points): 76 s on 4 vCPUs (Intel Xeon)."]}}